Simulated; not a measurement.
{"formula": "YIrAl4Si2", "space_group": "P4/mmm", "property": "plasma frequency and Fermi velocity", "method": {"name": "r²SCAN", "program": "The DFT code and BoltzTraP2 26.3.1", "known_error": "In our tests on 28 metals, its plasma frequencies missed the measured ones by 13% in the median and were mostly too high, most of all in the magnets Fe and FeSn, at 1.7 and 2.6 times the measured."}, "notes": ["BoltzTraP2 interpolated the bands from 6095 irreducible k-points. The sums over the Fermi surface are at 300 K, without spin–orbit coupling. The plasma frequency is Drude's, unscreened. All electrons are taken to have one mean free path λ, which isn't calculated. Correlations that make electrons heavier are left out."], "structure": {"cell": {"a": 4.169, "c": 8.133}, "sites": [["Y", "1a", 0, 0, 0], ["Ir", "1b", 0, 0, 0.5], ["Al", "4i", 0, 0.5, 0.3325], ["Si", "2h", 0.5, 0.5, 0.141]], "relaxed_in": "r²SCAN", "starting_structure": "a guess, made by putting other elements into another crystal's structure, and relaxing or resizing it with learned potentials"}, "values": {"plasma_frequency_eV": 3.93, "rms_fermi_velocity_1e5_m_per_s": 6.22, "resistivity_times_mean_free_path_1e-16_ohm_m2": 21.3, "lowest_plasma_frequency_eV": 3.21, "highest_plasma_frequency_eV": 4.24, "resistivity_times_mean_free_path_along_best_axis_1e-16_ohm_m2": 18.8, "resistivity_times_mean_free_path_along_worst_axis_1e-16_ohm_m2": 29.1}, "ground_state": {"method": "r²SCAN", "program": "dft", "energy_above_hull_meV_per_atom": 26, "magnetic_order": "none"}, "notes_on_the_results": {"notes": ["The plasma frequency is 4.24 eV in the ab plane and 3.21 along c, with a root mean square of 3.93. On their own k-mesh, these sums have 0.27 states per eV and atom at the Fermi level.", "The resistivity times λ is 18.8 × 10⁻¹⁶ Ω m² in the ab plane and 29.1 along c, with a harmonic mean of 21.3."]}, "run_times": {"this_property": ["r²SCAN single point with band energies, 2 runs (8 atoms, 294 k-points): 12 s (bands at 65 k-points) and 14 s (bands at 147 k-points) on 4 vCPUs (AMD EPYC).", "r²SCAN single point with band energies, 12 runs (8 atoms, 294 k-points): from 8 s (bands at 354 k-points) to 21 s (bands at 2,031 k-points) on 16 vCPUs (AMD EPYC), summing to 2.4 min.", "BoltzTraP2, band interpolation and Boltzmann transport, 5 runs (8 atoms, 5 bands): from 4 s (147 irreducible k-points) to 34 s (2,312 irreducible k-points) on 4 vCPUs (AMD EPYC), summing to 60 s.", "BoltzTraP2, band interpolation and Boltzmann transport (8 atoms, 5 bands, 6,095 irreducible k-points): 3.2 min on 32 vCPUs (AMD EPYC).", "Together these used 2.5 vCPU-hours."]}}